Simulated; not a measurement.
{"formula": "SiSe2", "space_group": "P2_1/c", "property": "band gap", "method": {"name": "HSE06, without phonons or spin–orbit coupling, but for the values that name the coupling", "program": "dft", "known_error": "In our tests on 150 semiconductors to which it gave 1 to 4 eV, HSE06 missed the measured gap by 0.3 eV on average, and was up to about 1 eV too narrow in ionic ones."}, "notes": ["HSE06's band edges were sought on its k-mesh, at points where the ground state's bands lie at or near their edges, and where its own levels pointed to a narrower gap. So a place that symmetry doesn't fix is usually taken from those bands, and is only rough.", "Coordinates of k are in the reciprocal axes of the conventional cell.", "The remaining notes are on the crystal's structure and ground state.", "A crystal with this formula and space group has been made, but this one began from another, predicted structure, and needn't have the same arrangement of atoms."], "structure": {"cell": {"a": 6.453, "b": 8.231, "c": 6.161, "beta": 102.83}, "sites": [["Si", "4e", 0.1232, 0.1351, 0.1182], ["Se", "4e", 0.236, 0.6093, 0.509], ["Se", "4e", 0.2567, 0.1354, 0.4944]], "relaxed_in": "r²SCAN+rVV10", "starting_structure": "a guess, made by putting other elements into another crystal's structure, and relaxing or resizing it with learned potentials"}, "values": {"band_gap_eV": 3.11, "gap_type": "indirect", "valence_top_at": "near k = (0.34, 0.38, 0.38)", "conduction_bottom_at": "near k = (0.46, 0.01, −0.3)", "least_direct_gap_eV": 3.34, "least_direct_gap_at": "near k = (0.47, 0.17, −0.36)", "band_gap_with_spin_orbit_eV": 3.11}, "measured": ["Measured on SiSe2 (phase not stated): band gap 2.4 eV."], "ground_state": {"method": "r²SCAN+rVV10", "program": "dft", "energy_above_hull_meV_per_atom": 0, "band_gap_eV": 2.52, "magnetic_order": "none"}, "notes_on_the_results": {"notes": ["Spin–orbit coupling doesn't change the gap in r²SCAN on this structure, and so is taken not to change HSE06's."]}, "run_times": {"this_property": ["HSE06 single point with band energies (12 atoms, 45 k-points, bands at 10 k-points): 37 s on 16 vCPUs (AMD EPYC).", "r²SCAN single point, 2 runs (12 atoms): 8 s (36 k-points) and 26 s (126 k-points) on 4 vCPUs (AMD EPYC).", "r²SCAN single point with band energies, 3 runs (12 atoms, 36 k-points): from 8 s (bands at 61 k-points) to 10 s (bands at 87 k-points) on 16 vCPUs (AMD EPYC), summing to 27 s.", "r²SCAN+SOC single point with band energies (12 atoms, 36 k-points, with a search for the band edges over many further k-points): 16 s on 16 vCPUs (AMD EPYC).", "Together these used 24 vCPU-minutes.", "Of these, the runs added for a study of the band edges with spin–orbit coupling (methods run: r²SCAN, r²SCAN+SOC) used 14 vCPU-minutes.", "A calculation may also rest on runs that weren't added for it."]}}